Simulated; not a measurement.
{"series": "On α-AlF₃(01-12) at its fivefold site, one Al atom takes one NH₃ after another", "what_changes": "their number", "about": "These values are gathered from the members' own records, and the series may have further members that aren't given here. A pair of members is compared in the methods that have both. The methods disagree on it if two put it in opposite orders, each by more than any stated margin, and it's otherwise too close to tell if one is within that margin. Signs are counted likewise. A percentage is null where the mean size is within the margin. Agreement between methods doesn't show that they're right.", "quantities": [{"quantity": "the energy to take up the last ligand, in eV", "methods_and_checks": ["A model of a step in thermal atomic layer etching. Materials and reagents are varied systematically, so this pair needn't be a known or workable etch. Each value is the energy of its equation's right side less the left, so a large positive one is a very unfavourable step. What isn't in square brackets is a gas. Each gas is the one written molecule, though some would condense or form dimers, as those of Al and Ga do strongly. Plane-wave PAW DFT, with no zero-point terms. Learned potentials proposed the structures, r²SCAN+rVV10 converged them, and any other method is a single point on those. RPBE has no dispersion term, so can put a state that dispersion binds, as it does a large adsorbed molecule, far too high. This sort of step hasn't been checked against measurements on surfaces. With two or more ligands on the atom, one search alone can miss a far lower form. "], "members": [{"member": "1", "note": "[surface] + NH₃ → [Al with 1 NH₃].", "r²SCAN+rVV10": -2.5, "HSE06-D3(BJ)": -2.4, "rev-vdW-DF2": -2.29, "RPBE": -1.69, "ωB97M-V": -2.42}, {"member": "2", "note": "[Al with 1 NH₃] + NH₃ → [Al with 2 NH₃]. In r²SCAN+rVV10 the last NH₃'s uptake costs energy. Only forms that hold it on this Al atom were counted, so that state may be a forced one, whose energy includes the cost of opening the site, or a lower form was missed. The bonds that tie the atom to the surface fall from 5 to 4. By a learned potential, the surface with 2 NH₃ on its Al atom is metastable by about 2.5 eV.", "r²SCAN+rVV10": 0.32, "HSE06-D3(BJ)": 0.43, "rev-vdW-DF2": 0.38, "RPBE": 0.98, "ωB97M-V": 0.36}], "agreement": {"margin": 0.03, "all methods but RPBE": {"on_each_member's_sign": {"agree": 2, "disagree": 0}, "on_each_pair's_order": {"agree": 1, "disagree": 0}}, "all methods": {"on_each_member's_sign": {"agree": 2, "disagree": 0}, "on_each_pair's_order": {"agree": 1, "disagree": 0}}, "HSE06-D3(BJ) against r²SCAN+rVV10": {"on_each_member's_sign": {"agree": 2, "disagree": 0}, "on_each_pair's_order": {"agree": 1, "disagree": 0}, "mean_difference": 0.105, "mean_absolute_difference_as_percent_of_the_mean_size": 7.4, "mean_absolute_difference_in_changes_between_members_as_percent_of_their_mean_size": 0.4}, "rev-vdW-DF2 against r²SCAN+rVV10": {"on_each_member's_sign": {"agree": 2, "disagree": 0}, "on_each_pair's_order": {"agree": 1, "disagree": 0}, "mean_difference": 0.135, "mean_absolute_difference_as_percent_of_the_mean_size": 9.6, "mean_absolute_difference_in_changes_between_members_as_percent_of_their_mean_size": 5.3}, "ωB97M-V against r²SCAN+rVV10": {"on_each_member's_sign": {"agree": 2, "disagree": 0}, "on_each_pair's_order": {"agree": 1, "disagree": 0}, "mean_difference": 0.06, "mean_absolute_difference_as_percent_of_the_mean_size": 4.3, "mean_absolute_difference_in_changes_between_members_as_percent_of_their_mean_size": 1.4}, "RPBE against r²SCAN+rVV10": {"on_each_member's_sign": {"agree": 2, "disagree": 0}, "on_each_pair's_order": {"agree": 1, "disagree": 0}, "mean_difference": 0.735, "mean_absolute_difference_as_percent_of_the_mean_size": 52.1, "mean_absolute_difference_in_changes_between_members_as_percent_of_their_mean_size": 5.3}}}, {"quantity": "the energy for the atom to leave with its ligands, in eV", "methods_and_checks": ["A model of a step in thermal atomic layer etching. Materials and reagents are varied systematically, so this pair needn't be a known or workable etch. Each value is the energy of its equation's right side less the left, so a large positive one is a very unfavourable step. What isn't in square brackets is a gas. Each gas is the one written molecule, though some would condense or form dimers, as those of Al and Ga do strongly. Plane-wave PAW DFT, with no zero-point terms. Learned potentials proposed the structures, r²SCAN+rVV10 converged them, and any other method is a single point on those. RPBE has no dispersion term, so can put a state that dispersion binds, as it does a large adsorbed molecule, far too high. This sort of step hasn't been checked against measurements on surfaces. With two or more ligands on the atom, one search alone can miss a far lower form. "], "members": [{"member": "1", "note": "[Al with 1 NH₃] → [vacancy] + AlF₃(NH₃). In r²SCAN+rVV10 the vacancy can heal by 0.7 eV.", "r²SCAN+rVV10": 6.32, "HSE06-D3(BJ)": 5.81, "rev-vdW-DF2": 5.35, "RPBE": 3.44, "ωB97M-V": 6.09}, {"member": "2", "note": "[Al with 2 NH₃] → [vacancy] + AlF₃(NH₃)₂. In r²SCAN+rVV10 the last NH₃'s uptake costs energy. Only forms that hold it on this Al atom were counted, so that state may be a forced one, whose energy includes the cost of opening the site, or a lower form was missed. The bonds that tie the atom to the surface fall from 5 to 4. By a learned potential, the surface with 2 NH₃ on its Al atom is metastable by about 2.5 eV. In r²SCAN+rVV10 the vacancy can heal by 0.7 eV.", "r²SCAN+rVV10": 5.03, "HSE06-D3(BJ)": 4.49, "rev-vdW-DF2": 4.12, "RPBE": 1.84, "ωB97M-V": 4.81}], "agreement": {"margin": 0.03, "all methods but RPBE": {"on_each_member's_sign": {"agree": 2, "disagree": 0}, "on_each_pair's_order": {"agree": 1, "disagree": 0}}, "all methods": {"on_each_member's_sign": {"agree": 2, "disagree": 0}, "on_each_pair's_order": {"agree": 1, "disagree": 0}}, "HSE06-D3(BJ) against r²SCAN+rVV10": {"on_each_member's_sign": {"agree": 2, "disagree": 0}, "on_each_pair's_order": {"agree": 1, "disagree": 0}, "mean_difference": -0.525, "mean_absolute_difference_as_percent_of_the_mean_size": 9.3, "mean_absolute_difference_in_changes_between_members_as_percent_of_their_mean_size": 2.3}, "rev-vdW-DF2 against r²SCAN+rVV10": {"on_each_member's_sign": {"agree": 2, "disagree": 0}, "on_each_pair's_order": {"agree": 1, "disagree": 0}, "mean_difference": -0.94, "mean_absolute_difference_as_percent_of_the_mean_size": 16.6, "mean_absolute_difference_in_changes_between_members_as_percent_of_their_mean_size": 4.7}, "ωB97M-V against r²SCAN+rVV10": {"on_each_member's_sign": {"agree": 2, "disagree": 0}, "on_each_pair's_order": {"agree": 1, "disagree": 0}, "mean_difference": -0.225, "mean_absolute_difference_as_percent_of_the_mean_size": 4.0, "mean_absolute_difference_in_changes_between_members_as_percent_of_their_mean_size": 0.8}, "RPBE against r²SCAN+rVV10": {"on_each_member's_sign": {"agree": 2, "disagree": 0}, "on_each_pair's_order": {"agree": 1, "disagree": 0}, "mean_difference": -3.04, "mean_absolute_difference_as_percent_of_the_mean_size": 53.5, "mean_absolute_difference_in_changes_between_members_as_percent_of_their_mean_size": 24.0}}}, {"quantity": "the energy of the whole removal from this site, in eV", "methods_and_checks": ["A model of a step in thermal atomic layer etching. Materials and reagents are varied systematically, so this pair needn't be a known or workable etch. Each value is the energy of its equation's right side less the left, so a large positive one is a very unfavourable step. What isn't in square brackets is a gas. Each gas is the one written molecule, though some would condense or form dimers, as those of Al and Ga do strongly. Plane-wave PAW DFT, with no zero-point terms. Learned potentials proposed the structures, r²SCAN+rVV10 converged them, and any other method is a single point on those. RPBE has no dispersion term, so can put a state that dispersion binds, as it does a large adsorbed molecule, far too high. This sort of step hasn't been checked against measurements on surfaces. With two or more ligands on the atom, one search alone can miss a far lower form. "], "members": [{"member": "1", "note": "[surface] + NH₃ → [vacancy] + AlF₃(NH₃). In r²SCAN+rVV10 the vacancy can heal by 0.7 eV.", "r²SCAN+rVV10": 3.82, "HSE06-D3(BJ)": 3.41, "rev-vdW-DF2": 3.06, "RPBE": 1.74, "ωB97M-V": 3.67}, {"member": "2", "note": "[surface] + 2 NH₃ → [vacancy] + AlF₃(NH₃)₂. In r²SCAN+rVV10 the vacancy can heal by 0.7 eV.", "r²SCAN+rVV10": 2.85, "HSE06-D3(BJ)": 2.51, "rev-vdW-DF2": 2.21, "RPBE": 1.12, "ωB97M-V": 2.75}], "agreement": {"margin": 0.03, "all methods but RPBE": {"on_each_member's_sign": {"agree": 2, "disagree": 0}, "on_each_pair's_order": {"agree": 1, "disagree": 0}}, "all methods": {"on_each_member's_sign": {"agree": 2, "disagree": 0}, "on_each_pair's_order": {"agree": 1, "disagree": 0}}, "HSE06-D3(BJ) against r²SCAN+rVV10": {"on_each_member's_sign": {"agree": 2, "disagree": 0}, "on_each_pair's_order": {"agree": 1, "disagree": 0}, "mean_difference": -0.375, "mean_absolute_difference_as_percent_of_the_mean_size": 11.2, "mean_absolute_difference_in_changes_between_members_as_percent_of_their_mean_size": 7.2}, "rev-vdW-DF2 against r²SCAN+rVV10": {"on_each_member's_sign": {"agree": 2, "disagree": 0}, "on_each_pair's_order": {"agree": 1, "disagree": 0}, "mean_difference": -0.7, "mean_absolute_difference_as_percent_of_the_mean_size": 21.0, "mean_absolute_difference_in_changes_between_members_as_percent_of_their_mean_size": 12.4}, "ωB97M-V against r²SCAN+rVV10": {"on_each_member's_sign": {"agree": 2, "disagree": 0}, "on_each_pair's_order": {"agree": 1, "disagree": 0}, "mean_difference": -0.125, "mean_absolute_difference_as_percent_of_the_mean_size": 3.7, "mean_absolute_difference_in_changes_between_members_as_percent_of_their_mean_size": 5.2}, "RPBE against r²SCAN+rVV10": {"on_each_member's_sign": {"agree": 2, "disagree": 0}, "on_each_pair's_order": {"agree": 1, "disagree": 0}, "mean_difference": -1.91, "mean_absolute_difference_as_percent_of_the_mean_size": 57.1, "mean_absolute_difference_in_changes_between_members_as_percent_of_their_mean_size": 36.1}}}, {"quantity": "the energy of the whole removal from the bulk crystal, in eV", "methods_and_checks": ["A model of a step in thermal atomic layer etching. Materials and reagents are varied systematically, so this pair needn't be a known or workable etch. Each value is the energy of its equation's right side less the left, so a large positive one is a very unfavourable step. What isn't in square brackets is a gas. Each gas is the one written molecule, though some would condense or form dimers, as those of Al and Ga do strongly. Plane-wave PAW DFT, with no zero-point terms. Learned potentials proposed the structures, r²SCAN+rVV10 converged them, and any other method is a single point on those. RPBE has no dispersion term, so can put a state that dispersion binds, as it does a large adsorbed molecule, far too high. This sort of step hasn't been checked against measurements on surfaces. With two or more ligands on the atom, one search alone can miss a far lower form. "], "members": [{"member": "1", "note": "[Al's share of the crystal] + NH₃ → AlF₃(NH₃).", "r²SCAN+rVV10": 1.56, "HSE06-D3(BJ)": 1.32, "rev-vdW-DF2": 1.13, "RPBE": 0.32, "ωB97M-V": 1.46}, {"member": "2", "note": "[Al's share of the crystal] + 2 NH₃ → AlF₃(NH₃)₂.", "r²SCAN+rVV10": 0.59, "HSE06-D3(BJ)": 0.42, "rev-vdW-DF2": 0.28, "RPBE": -0.3, "ωB97M-V": 0.54}], "agreement": {"margin": 0.03, "all methods but RPBE": {"on_each_member's_sign": {"agree": 2, "disagree": 0}, "on_each_pair's_order": {"agree": 1, "disagree": 0}}, "all methods": {"on_each_member's_sign": {"agree": 1, "disagree": 1}, "on_each_pair's_order": {"agree": 1, "disagree": 0}}, "HSE06-D3(BJ) against r²SCAN+rVV10": {"on_each_member's_sign": {"agree": 2, "disagree": 0}, "on_each_pair's_order": {"agree": 1, "disagree": 0}, "mean_difference": -0.205, "mean_absolute_difference_as_percent_of_the_mean_size": 19.1, "mean_absolute_difference_in_changes_between_members_as_percent_of_their_mean_size": 7.2}, "rev-vdW-DF2 against r²SCAN+rVV10": {"on_each_member's_sign": {"agree": 2, "disagree": 0}, "on_each_pair's_order": {"agree": 1, "disagree": 0}, "mean_difference": -0.37, "mean_absolute_difference_as_percent_of_the_mean_size": 34.4, "mean_absolute_difference_in_changes_between_members_as_percent_of_their_mean_size": 12.4}, "ωB97M-V against r²SCAN+rVV10": {"on_each_member's_sign": {"agree": 2, "disagree": 0}, "on_each_pair's_order": {"agree": 1, "disagree": 0}, "mean_difference": -0.075, "mean_absolute_difference_as_percent_of_the_mean_size": 7.0, "mean_absolute_difference_in_changes_between_members_as_percent_of_their_mean_size": 5.2}, "RPBE against r²SCAN+rVV10": {"on_each_member's_sign": {"agree": 1, "disagree": 1}, "on_each_pair's_order": {"agree": 1, "disagree": 0}, "mean_difference": -1.06, "mean_absolute_difference_as_percent_of_the_mean_size": 99.1, "mean_absolute_difference_in_changes_between_members_as_percent_of_their_mean_size": 36.1}}}]}